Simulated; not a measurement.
{"formula": "Al4As2O9", "space_group": "Pbam", "property": "phonon spectrum", "method": {"name": "harmonic phonons by finite displacements in r²SCAN", "program": "The DFT code for the forces and phonopy 4.13 for the interpolation, with our own scripts for the force constants and sums", "known_error": "In our tests of r²SCAN on insulators without moments, the highest optical frequency at Γ, without any longitudinal shift, was typically 1.3% from the measured one (91 crystals) and the entropy at 298 K 1.2% (62), with nine in ten within about 6 and 4%, but one soft polar mode was 30% too low."}, "notes": ["The force constants are from frozen waves at 8 distinct wavevectors, on a superlattice that is at least 11 Å across.", "The LO–TO splitting is from Born charges and ε∞ found by perturbation theory with r²SCAN.", "The optical frequencies at Γ are without the shift of the longitudinal modes.", "The sums over the modes are given whether or not the crystal survives to each temperature, and leave out anharmonicity and thermal expansion.", "An instability between the calculated wavevectors could be missed, as could a weak one to a uniform strain.", "The Debye temperature is that of a Debye spectrum with the same mean frequency, and can lie far from the usual one, which rests on the sound waves.", "The dispersion's lines are in the reciprocal axes of the conventional cell, and run from Γ up to the wave that doubles the primitive cell. A point with * is interpolated, which is least sure for the lowest branches, and can make a real mode imaginary. At ζ = 0 the longitudinal modes have their shift for that direction.", "Wavevectors q are in the reciprocal axes of the conventional cell.", "The remaining notes are on the crystal's structure and ground state.", "The gap in r²SCAN is typically 20 to 30% too narrow, by our tests."], "values": {"has_imaginary_modes": false, "highest_frequency_cm-1": 1028, "optical_frequencies_at_gamma_cm-1": [134, 138, 140, 142, 149, 158, 171, 176, 182, 202, 208, 214, 216, 221, 224, 232, 239, 244, 256, 257, 267, 270, 285, 287, 300, 303, 307, 313, 313, 331, 340, 355, 356, 365, 380, 390, 392, 404, 404, 422, 423, 424, 429, 433, 463, 469, 476, 477, 477, 508, 514, 520, 522, 522, 535, 537, 544, 552, 555, 557, 588, 607, 615, 618, 619, 626, 642, 647, 653, 659, 663, 667, 677, 681, 682, 695, 712, 757, 776, 786, 793, 800, 823, 878, 908, 998, 1002], "highest_longitudinal_frequency_at_gamma_cm-1": 1028, "frequencies_at_zone_boundary_cm-1": {"q = (1/2, 1/2, 0)": [86, 86, 114, 114, 114, 114, 116, 116, 163, 163, 197, 197, 203, 203, 213, 213, 219, 219, 239, 239, 256, 256, 263, 263, 279, 279, 290, 290, 298, 298, 328, 328, 349, 349, 356, 356, 358, 358, 392, 392, 402, 402, 416, 416, 427, 427, 465, 465, 469, 469, 470, 470, 493, 493, 504, 504, 532, 532, 554, 554, 596, 596, 604, 604, 607, 607, 615, 615, 646, 646, 647, 647, 670, 670, 672, 672, 675, 675, 697, 697, 778, 778, 789, 789, 854, 854, 885, 885, 1010, 1010], "q = (1/2, 0, 0)": [91, 91, 95, 95, 141, 141, 146, 146, 155, 155, 178, 178, 191, 191, 207, 207, 216, 216, 238, 238, 259, 259, 266, 266, 275, 275, 286, 286, 289, 289, 321, 321, 351, 351, 352, 352, 388, 388, 407, 407, 407, 407, 426, 426, 439, 439, 449, 449, 453, 453, 474, 474, 500, 500, 530, 530, 531, 531, 549, 549, 554, 554, 589, 589, 615, 615, 623, 623, 647, 647, 647, 647, 662, 662, 672, 672, 680, 680, 700, 700, 773, 773, 791, 791, 842, 842, 895, 895, 1015, 1015], "q = (0, 1/2, 0)": [97, 97, 100, 100, 122, 122, 128, 128, 155, 155, 183, 183, 205, 205, 214, 214, 215, 215, 238, 238, 251, 251, 278, 278, 283, 283, 289, 289, 299, 299, 318, 318, 335, 335, 347, 347, 372, 372, 407, 407, 415, 415, 417, 417, 435, 435, 449, 449, 451, 451, 490, 490, 494, 494, 525, 525, 534, 534, 554, 554, 573, 573, 596, 596, 614, 614, 622, 622, 645, 645, 653, 653, 670, 670, 676, 676, 678, 678, 704, 704, 780, 780, 791, 791, 822, 822, 893, 893, 1015, 1015], "q = (0, 0, 1/2)": [112, 115, 120, 128, 129, 154, 160, 163, 165, 169, 182, 186, 186, 188, 202, 208, 220, 225, 253, 257, 261, 265, 267, 271, 284, 299, 300, 308, 314, 329, 338, 343, 354, 359, 372, 373, 375, 377, 383, 384, 399, 412, 413, 427, 430, 434, 436, 439, 462, 473, 477, 484, 484, 485, 507, 516, 517, 532, 536, 546, 550, 574, 574, 583, 588, 592, 606, 614, 618, 645, 648, 656, 679, 682, 686, 712, 712, 713, 724, 753, 776, 782, 792, 798, 802, 847, 875, 902, 993, 995], "q = (0, 1/2, 1/2)": [117, 117, 128, 128, 138, 138, 147, 147, 174, 174, 184, 184, 187, 187, 214, 214, 215, 215, 255, 255, 263, 263, 292, 292, 294, 294, 302, 302, 313, 313, 326, 326, 356, 356, 365, 365, 377, 377, 384, 384, 407, 407, 413, 413, 430, 430, 436, 436, 481, 481, 489, 489, 504, 504, 508, 508, 532, 532, 539, 539, 565, 565, 570, 570, 580, 580, 604, 604, 628, 628, 672, 672, 679, 679, 689, 689, 704, 704, 761, 761, 771, 771, 791, 791, 820, 820, 889, 889, 996, 996], "q = (1/2, 0, 1/2)": [118, 118, 120, 120, 140, 140, 169, 169, 178, 178, 180, 180, 187, 187, 209, 209, 222, 222, 224, 224, 265, 265, 281, 281, 297, 297, 315, 315, 325, 325, 328, 328, 341, 341, 361, 361, 374, 374, 393, 393, 420, 420, 423, 423, 426, 426, 440, 440, 471, 471, 485, 485, 501, 501, 509, 509, 530, 530, 534, 534, 565, 565, 569, 569, 580, 580, 602, 602, 623, 623, 666, 666, 685, 685, 704, 704, 705, 705, 727, 727, 784, 784, 801, 801, 818, 818, 883, 883, 999, 999], "q = (1/2, 1/2, 1/2)": [118, 118, 128, 128, 149, 149, 155, 155, 158, 158, 193, 193, 200, 200, 208, 208, 208, 208, 243, 243, 250, 250, 292, 292, 293, 293, 297, 297, 328, 328, 334, 334, 340, 340, 384, 384, 386, 386, 390, 390, 411, 411, 411, 411, 421, 421, 456, 456, 462, 462, 462, 462, 507, 507, 512, 512, 515, 515, 548, 548, 561, 561, 581, 581, 585, 585, 612, 612, 637, 637, 653, 653, 670, 670, 708, 708, 709, 709, 727, 727, 781, 781, 804, 804, 819, 819, 880, 880, 1000, 1000]}, "dispersion_cm-1": {"(ζ, 0, 0)": {"ζ = 0": [0, 0, 0, 134, 138, 140, 142, 149, 158, 171, 176, 182, 208, 208, 214, 216, 221, 224, 232, 244, 244, 257, 258, 267, 270, 285, 287, 303, 304, 307, 313, 313, 331, 340, 355, 356, 365, 380, 390, 392, 404, 415, 423, 424, 429, 433, 446, 463, 469, 476, 477, 508, 508, 514, 520, 522, 535, 537, 544, 552, 554, 555, 557, 588, 607, 618, 619, 626, 636, 642, 653, 659, 663, 663, 667, 677, 681, 682, 695, 712, 757, 776, 786, 800, 823, 874, 878, 908, 998, 1027], "ζ = 1/4*": [48, 53, 71, 120, 133, 144, 144, 152, 159, 160, 182, 185, 185, 200, 216, 216, 219, 225, 239, 243, 245, 259, 259, 260, 269, 273, 287, 291, 298, 301, 313, 333, 344, 346, 353, 356, 366, 386, 392, 400, 401, 418, 423, 431, 432, 433, 448, 455, 461, 473, 486, 487, 489, 507, 524, 527, 535, 536, 546, 551, 553, 555, 569, 602, 609, 613, 622, 622, 640, 643, 651, 657, 660, 664, 665, 678, 679, 682, 696, 708, 763, 778, 786, 797, 829, 859, 888, 902, 1004, 1023], "ζ = 1/2": [91, 91, 95, 95, 141, 141, 146, 146, 155, 155, 178, 178, 191, 191, 207, 207, 216, 216, 238, 238, 259, 259, 266, 266, 275, 275, 286, 286, 289, 289, 321, 321, 351, 351, 352, 352, 388, 388, 407, 407, 407, 407, 426, 426, 439, 439, 449, 449, 453, 453, 474, 474, 500, 500, 530, 530, 531, 531, 549, 549, 554, 554, 589, 589, 615, 615, 623, 623, 647, 647, 647, 647, 662, 662, 672, 672, 680, 680, 700, 700, 773, 773, 791, 791, 842, 842, 895, 895, 1015, 1015]}, "(0, ζ, 0)": {"ζ = 0": [0, 0, 0, 134, 138, 140, 142, 151, 158, 171, 178, 182, 202, 208, 214, 216, 221, 224, 232, 239, 249, 256, 257, 267, 270, 285, 287, 301, 303, 307, 313, 315, 331, 340, 355, 365, 372, 380, 390, 392, 404, 404, 422, 423, 424, 429, 435, 463, 469, 477, 477, 508, 514, 517, 522, 522, 535, 537, 544, 544, 552, 555, 588, 607, 615, 618, 619, 626, 642, 647, 653, 659, 660, 663, 667, 677, 682, 689, 695, 712, 776, 786, 790, 793, 822, 823, 878, 908, 1002, 1028], "ζ = 1/4*": [51, 52, 70, 129, 132, 132, 134, 143, 145, 178, 179, 190, 191, 210, 212, 216, 218, 225, 226, 247, 249, 252, 258, 275, 277, 283, 291, 293, 303, 306, 307, 331, 333, 336, 350, 358, 363, 382, 391, 398, 410, 416, 417, 421, 425, 439, 441, 454, 462, 466, 484, 495, 503, 505, 523, 528, 533, 537, 552, 553, 555, 570, 585, 608, 611, 620, 621, 622, 643, 648, 649, 659, 664, 668, 670, 675, 680, 687, 697, 710, 777, 783, 791, 792, 822, 823, 883, 903, 1006, 1024], "ζ = 1/2": [97, 97, 100, 100, 122, 122, 128, 128, 155, 155, 183, 183, 205, 205, 214, 214, 215, 215, 238, 238, 251, 251, 278, 278, 283, 283, 289, 289, 299, 299, 318, 318, 335, 335, 347, 347, 372, 372, 407, 407, 415, 415, 417, 417, 435, 435, 449, 449, 451, 451, 490, 490, 494, 494, 525, 525, 534, 534, 554, 554, 573, 573, 596, 596, 614, 614, 622, 622, 645, 645, 653, 653, 670, 670, 676, 676, 678, 678, 704, 704, 780, 780, 791, 791, 822, 822, 893, 893, 1015, 1015]}, "(0, 0, ζ)": {"ζ = 0": [0, 0, 0, 134, 138, 140, 142, 149, 158, 171, 176, 182, 202, 208, 214, 216, 221, 224, 239, 244, 250, 256, 257, 267, 270, 285, 287, 301, 303, 309, 313, 313, 331, 340, 355, 356, 365, 380, 390, 392, 404, 404, 422, 423, 429, 433, 437, 463, 469, 476, 477, 477, 509, 514, 520, 522, 522, 535, 537, 544, 555, 557, 588, 597, 607, 615, 618, 619, 626, 642, 647, 659, 662, 663, 677, 681, 682, 695, 712, 757, 776, 786, 793, 800, 823, 852, 878, 908, 998, 1002], "ζ = 1/4*": [65, 70, 108, 128, 143, 145, 148, 157, 162, 167, 173, 190, 203, 206, 213, 217, 217, 220, 238, 246, 247, 256, 269, 272, 279, 290, 300, 307, 312, 316, 318, 325, 332, 350, 351, 366, 379, 381, 394, 396, 396, 400, 406, 413, 428, 436, 446, 459, 466, 473, 476, 477, 496, 507, 521, 522, 529, 536, 542, 551, 554, 562, 565, 572, 596, 603, 610, 616, 629, 632, 650, 666, 675, 675, 679, 696, 698, 712, 713, 755, 776, 787, 792, 796, 812, 849, 877, 905, 995, 998], "ζ = 1/2": [112, 115, 120, 128, 129, 154, 160, 163, 165, 169, 182, 186, 186, 188, 202, 208, 220, 225, 253, 257, 261, 265, 267, 271, 284, 299, 300, 308, 314, 329, 338, 343, 354, 359, 372, 373, 375, 377, 383, 384, 399, 412, 413, 427, 430, 434, 436, 439, 462, 473, 477, 484, 484, 485, 507, 516, 517, 532, 536, 546, 550, 574, 574, 583, 588, 592, 606, 614, 618, 645, 648, 656, 679, 682, 686, 712, 712, 713, 724, 753, 776, 782, 792, 798, 802, 847, 875, 902, 993, 995]}}, "density_of_states": {"bin_width_cm-1": 100, "percent_of_modes": [1, 13, 16, 14, 14, 13, 13, 8, 5, 1, 2]}, "mean_frequency_cm-1": 453, "mean_frequency_by_element_cm-1": {"Al": 450, "As": 243, "O": 501}, "debye_temperature_of_the_mean_frequency_K": 870, "widest_gap_cm-1": 85, "branch_groups": [{"branches": 88, "range_cm-1": [0, 908], "kinetic_energy_percent": {"O": 60, "Al": 27, "As": 14}}, {"branches": 2, "range_cm-1": [993, 1028], "kinetic_energy_percent": {"O": 77, "Al": 22}}], "zero_point_energy_meV_per_atom": 84.3, "vibrational_free_energy_meV_per_atom": {"50 K": 84, "100 K": 84, "200 K": 78, "298 K": 67, "600 K": -1, "1000 K": -143}, "vibrational_entropy_J_per_K_mol_atoms": {"50 K": 0.5, "100 K": 2.5, "200 K": 8.3, "298 K": 14.1, "600 K": 28.0, "1000 K": 39.8}, "isochoric_heat_capacity_J_per_K_mol_atoms": {"50 K": 1.3, "100 K": 5.0, "200 K": 12.2, "298 K": 16.8, "600 K": 22.2, "1000 K": 23.9}, "isochoric_specific_heat_at_298_K_J_per_g_K": 0.628, "mean_on_site_force_constant_N_per_m": {"Al": 382, "As": 370, "O": 284}, "rms_displacement_along_one_axis_at_298_K_Å": {"Al": 0.062, "As": 0.063, "O": 0.075}, "rms_displacement_along_one_axis_at_0_K_Å": {"Al": 0.042, "As": 0.035, "O": 0.053}, "rms_displacement_by_axis_at_298_K_Å": {"Al": {"a": 0.063, "b": 0.064, "c": 0.058}, "As": {"a": 0.062, "b": 0.062, "c": 0.065}, "O": {"a": 0.077, "b": 0.076, "c": 0.071}}}, "structure": {"cell": {"a": 7.679, "b": 7.884, "c": 5.58}, "sites": [["Al", "4e", 0, 0, 0.2423], ["Al", "4g", 0.1519, 0.3413, 0], ["As", "4h", 0.1951, 0.6901, 0.5], ["O", "2c", 0, 0.5, 0], ["O", "4g", 0.1286, 0.9046, 0], ["O", "4h", 0.1385, 0.9143, 0.5], ["O", "8i", 0.1438, 0.2037, 0.2607]], "relaxed_in": "r²SCAN", "starting_structure": "a guess, made by putting other elements into another crystal's structure, and relaxing or resizing it with learned potentials"}, "ground_state": {"method": "r²SCAN", "program": "dft", "energy_above_hull_meV_per_atom": 0, "magnetic_order": "none"}, "notes_on_the_results": {"notes": ["The zone's boundary is listed only where a wave doubles the cell. The softest mode there has 38% of its kinetic energy on As, 33% on O and 29% on Al."]}, "run_times": {"this_property": ["r²SCAN single point (30 atoms, 32 k-points): 19 s on 4 vCPUs (AMD EPYC).", "r²SCAN single point, 121 runs: from 8 s (30 atoms, 32 k-points) to 39 s (60 atoms, 16 k-points) on 16 vCPUs, summing to 43 min.", "r²SCAN DFPT permittivity and Born charges with their ground state (30 atoms, 24 k-points, further k-points of its own for the field's response): 17 s on 16 vCPUs (AMD EPYC).", "phonopy, phonon spectrum and thermal properties from given force constants (30 atoms): 12 s on 4 vCPUs (Intel Xeon).", "phonopy, phonon density of states from given force constants (30 atoms): 2 s on 4 vCPUs (Intel Xeon).", "phonopy, phonon dispersion from given force constants (30 atoms): 2 s on 4 vCPUs (Intel Xeon).", "Together these used 11 vCPU-hours."]}}